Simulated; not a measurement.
{"formula": "Zr5Ir2Bi2", "space_group": "Cmce", "property": "Bader charges", "method": {"name": "r²SCAN, with Bader's analysis of the density", "program": "our DFT code", "known_error": "In our tests on over 100 crystals, our DFT code's and VASP's mean charges of an element differed by 0.01 e in the median, and by about 0.3 e at most, in perchlorates, where our DFT code's match a calculation with all the electrons."}, "notes": ["A Bader charge is not an oxidation state: in a salt it's usually smaller, and in an alloy it also counts how the atoms share the space.", "Our own script averages the atoms' charges, and gives any maximum of the density on a bond between two like atoms of a non-metal or metalloid to those atoms.", "Electrons between the atoms, as in an electride, count as an atom's unless the density has a maximum there.", "The values leave out spin–orbit coupling."], "values": {"mean_charges_e": {"Zr": 1.55, "Ir": -2.51, "Bi": -1.37}, "mean_basin_volumes_Å3": {"Zr": 15.4, "Ir": 28.1, "Bi": 37.0}}, "structure": {"cell": {"a": 14.762, "b": 7.434, "c": 7.559}, "sites": [["Zr", "4a", 0, 0, 0], ["Zr", "16g", 0.1134, 0.1575, 0.3365], ["Ir", "8f", 0, 0.1402, 0.6297], ["Bi", "8d", 0.2089, 0, 0]], "relaxed_in": "r²SCAN", "starting_structure": "a guess, made by putting other elements into another crystal's structure, and relaxing or resizing it with learned potentials"}, "ground_state": {"method": "r²SCAN", "program": "our DFT code", "energy_above_hull_meV_per_atom": 0, "magnetic_order": "none"}, "run_times": {"this_property": ["Our DFT code, r²SCAN single point with Bader charges (18 atoms, 300 k-points): 25 s on 16 vCPUs (AMD EPYC)."]}}